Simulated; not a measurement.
{"formula": "Mg3Rh3Si8", "space_group": "F-43m", "property": "orbital make-up of the electronic states", "method": {"name": "r²SCAN, with Löwdin's projections of the states", "program": "our DFT code", "known_error": "In our tests on 61 crystals, our DFT code and VASP agreed within 0.05 eV on a centre and 1 point on a share nine times in ten, but another choice of orbitals often changes a share by 10 to 60% of itself, and typically moves a centre by 0.1 eV, or by 0.3 for an early metal's d and 0.7 for a metal's p."}, "notes": ["Our DFT code projects the states on free atoms' orbitals, made orthogonal by Löwdin's method, and our own script averages over energy, so counts and shares are approximate.", "A shell's centre is the mean energy of the middle 80% of its filled states, over all its element's atoms, and its marks are the means around their 10% and 90% points. Its count includes its share of the bonds, so a formally empty shell has one too.", "Energies are from the Fermi level, and states are counted down to −12 eV, or −17 for Si 3p. A shell may have gaps between its marks, so its centre is a mean and needn't be a level. Weight in a distant band can pull a mark far out, and the centre too.", "Densities of states are of both spins, and are converged to about 5%, except beside narrow peaks and in dips. Those at the Fermi level are averaged over about 0.1 eV, so beside a steep edge they take in its tail.", "The rest of the states lies in shells that aren't named, such as most elements' outer s, or in no orbital, as between the atoms. Most metals' empty p shells aren't projected on, so their neighbours' counts and shares take in part of that weight."], "values": {"filled_shells": {"Rh 4d": {"electrons_per_atom": 8.5, "centre_eV": -3.4, "lower_mark_eV": -5.7, "upper_mark_eV": -1.5}, "Si 3p": {"electrons_per_atom": 2.9, "centre_eV": -3.85, "lower_mark_eV": -8.6, "upper_mark_eV": -0.7}}, "states_at_the_fermi_level_per_eV_per_atom": 0.39, "mean_states_per_eV_per_atom_in_ranges_from_the_fermi_level": {"−1.5 to 0 eV": 0.46, "−0.3 to 0 eV": 0.43, "0 to 0.3 eV": 0.22, "0 to 1.5 eV": 0.19}, "shares_at_the_fermi_level_percent": {"Si 3p": 58, "Rh 4d": 17, "the rest": 25}, "states_at_the_fermi_level_per_eV_per_atom_of_its_element": {"Rh 4d": 0.31, "Si 3p": 0.4}}, "structure": {"cell": {"a": 12.17}, "sites": [["Mg", "4a", 0, 0, 0], ["Mg", "4c", 0.25, 0.25, 0.25], ["Mg", "16e", 0.6497, 0.6497, 0.6497], ["Rh", "24f", 0.2551, 0, 0], ["Si", "16e", 0.4269, 0.4269, 0.4269], ["Si", "48h", 0.1799, 0.1799, 0.0304]], "relaxed_in": "r²SCAN", "starting_structure": "a guess, made by putting other elements into another crystal's structure, and relaxing or resizing it with learned potentials"}, "ground_state": {"method": "r²SCAN", "program": "our DFT code", "energy_above_hull_meV_per_atom": 39, "magnetic_order": "none"}, "notes_on_the_results": {"notes": ["Within 1.5 eV of the Fermi level the density of states, per eV and atom and averaged over about 0.1 eV, is highest (0.63) at −1.45 eV. Unaveraged, it is under 0.002, as in a gap or a very light band, from about +0.39 to +0.79 eV.", "The remaining notes are on the crystal's structure and ground state.", "The ground state's Fermi level lies about 0.4 eV below a gap of about 0.3 eV, with 2 holes between them for every 28 atoms."]}, "run_times": {"this_property": ["Our DFT code, r²SCAN single point with density of states (28 atoms, 5×5×5 k-mesh, 10×10×10 k-mesh for the density of states): 48 s on 16 vCPUs (AMD EPYC)."]}}